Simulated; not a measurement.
{"property": "how strain changes a point defect's energies", "host": "bixbyite In2O3", "formula": "In2O3", "defect": "N on a site of O paired with Zr on a site of In", "symbol": "N_O–Zr_In", "method": "Plane-wave PAW DFT, in a supercell of 160 sites with one k-point away from Γ, Gaussian smearing of 0.01 eV and no symmetry, at 0 K and without vibrations, dispersion or spin–orbit coupling. Each charge starts from its own lowest site, structure and spin, which a search of many sites, rebonded shapes and random moves had found in r²SCAN and HSE06, without strain and with an older build. HSE06 relaxed the atoms to 0.005 eV/Å without strain, and to 0.01 at each strain of the series. DD-r²SCAN and r²SCAN each moved the atoms again, without strain. Each method has its own lattice and elastic constants, and its cutoff's middle is 510 eV in HSE06, 570 eV in DD-r²SCAN and 570 eV in r²SCAN. DD-r²SCAN is a dielectric-dependent global hybrid on r²SCAN, whose 23.2% of exact exchange is the inverse of r²SCAN's optical permittivity. Each relaxed cell was searched for lower electronic states. A strained one starts from the unstrained structure and magnetic order, so another form may come lower under strain. Dipoles come from the stress less the perfect supercell's, averaged over the defect's own symmetry. Charged formation energies have Kumagai and Oba's correction, with r²SCAN's static permittivity and its slope in the strain. Their dipoles take the band edge's own slope, in place of the program's estimated offset.", "known_error": "Against measurements, and as a share of their mean size, HSE06 missed the volumes of 12 dopants in Si, Ge, GaAs and diamond by 20% on average, the pressure shifts of 16 levels in Si, Ge, GaAs and InP by 19%, and the traceless dipoles of 6 defects in Si and diamond by 26%, with every clear sign right. Most of those levels' shifts are largely the band's own. No other host was checked, and so no oxide or nitride.", "definitions": "Strain and stress are positive in tension. The conventional cell's a lies along x and its b in the plane of x and y, and tensors are listed as xx, yy, zz, yz, xz and xy. The elastic dipole is minus the formation energy's slope in the strain, with the atoms' chemical potentials fixed. The relaxation volume is that energy's slope in the pressure, where 1 Å³ is 6.24 meV/GPa. It's the crystal's change of volume at a fixed number of sites. An atom's listed neighbours are only its nearest, and may leave out bonds that are over about a tenth longer. A charged defect's values depend on where its electrons go, and have the Fermi level tied to the valence band's top unless they name the conduction band. Where a strain splits either edge, dipoles and slopes take its mean, while the series takes the highest valence state and the lowest conduction one. Under biaxial strain the crystal is a film on the named plane with a free face, and under uniaxial stress a bar along the named direction with free sides, both by linear elasticity. Slopes are for the printed orientation under each equivalent plane or direction. The series takes at each sign the one that lowers the energy most, as if the defect could turn. Each charge is oriented and turned by itself, so the difference of two charges' printed slopes needn't be a level's. The values hold only for the printed form and its copies under the host's symmetry. Any form on an unlike site or along an unlike bond wasn't strained, though it can lie close in energy and have slopes of the other sign.", "notes": ["At the charge +2: In the search this pair lay above its separated parts at every Fermi level, so it isn't bound, and would last only while they can't move.", "By the search it can also take the charge +3 and +5, at which it wasn't strained."], "host_crystal": {"space_group": "Ia-3", "a_b_c_Å": {"HSE06": [10.139, 10.139, 10.139], "DD-r²SCAN": [10.079, 10.079, 10.079], "r²SCAN": [10.157, 10.157, 10.157]}, "volume_per_atom_Å3": {"HSE06": 13.03, "DD-r²SCAN": 12.8, "r²SCAN": 13.1}, "bulk_modulus_GPa": {"HSE06": 171, "DD-r²SCAN": 186, "r²SCAN": 169}, "elastic_constants_in_HSE06_GPa": {"C11": 260, "C12": 127, "C44": 67}, "band_gap_eV": {"HSE06": 2.64, "DD-r²SCAN": 3.67, "r²SCAN": 1.67}, "gap_under_pressure_meV_per_GPa": {"HSE06": 37.1, "DD-r²SCAN": 35.6, "r²SCAN": 33.7}, "dipole_to_add_per_unit_charge_for_the_conduction_band_in_HSE06_eV": [6.3, 6.3, 6.3, 0.0, 0.0, 0.0]}, "states": [{"charge": 2, "net_spin_μB": 0, "structure_in_HSE06": {"point_group_within_0.1_Å": "1", "in_words": "One Zr has 1 N at 2.07 Å and 5 O at 2.08 to 2.12 Å, and lies 0.19 Å from a site of In, which in the perfect crystal has 6 neighbours at a mean 2.19 Å. One N has 1 O at 1.51 Å, 1 Zr at 2.07 Å and 2 In at 2.28 to 2.29 Å, and lies 0.68 Å from a site of O, which in the perfect crystal has 4 neighbours at a mean 2.18 Å. The host's other largest moves are O by 0.83 Å.", "nearest_atoms_Å": ["N -0.28 -0.26 0.96", "Zr 0.29 0.26 -0.96", "O 0.83 0.76 1.00", "O -1.22 1.58 -1.56", "O 1.85 -0.99 -1.55", "O -0.90 -1.17 -1.90", "O 1.52 1.75 -1.83", "In -2.15 0.36 2.12", "In 0.04 -2.20 2.14"]}, "Bader_charges_and_volumes_in_HSE06": "Zr +2.61 e and 10.5 Å³; N -0.95 e and 13.1 Å³; the perfect host's In +1.97 e and 12.1 Å³; the perfect host's O -1.32 e and 13.6 Å³", "elastic_dipole_eV": {"HSE06": [3.5, 1.5, 8.6, 0.6, 0.9, -1.9], "DD-r²SCAN": [4.0, 1.9, 9.4, 0.5, 0.8, -2.0], "r²SCAN": [3.9, 1.9, 9.0, 0.4, 0.7, -1.7]}, "relaxation_volume_Å3": {"HSE06": 4.3, "DD-r²SCAN": 4.4, "r²SCAN": 4.7}, "relaxation_volume_with_the_Fermi_level_at_the_conduction_band_Å3": {"HSE06": 16.1, "DD-r²SCAN": 15.8, "r²SCAN": 15.5}, "slopes_of_the_formation_energy": {"meV_per_%_of_biaxial_strain": {"(0 0 1)": {"HSE06": 33, "DD-r²SCAN": 37, "r²SCAN": 31}, "(0 1 0)": {"HSE06": -106, "DD-r²SCAN": -115, "r²SCAN": -110}, "(1 0 0)": {"HSE06": -67, "DD-r²SCAN": -74, "r²SCAN": -70}}, "meV_per_%_of_strain_under_uniaxial_stress": {"[1 1 0]": {"HSE06": 36, "DD-r²SCAN": 39, "r²SCAN": 33}, "[1 -1 0]": {"HSE06": -13, "DD-r²SCAN": -14, "r²SCAN": -12}, "[1 0 -1]": {"HSE06": -24, "DD-r²SCAN": -29, "r²SCAN": -28}, "[1 0 1]": {"HSE06": -48, "DD-r²SCAN": -50, "r²SCAN": -47}, "[0 1 -1]": {"HSE06": -15, "DD-r²SCAN": -19, "r²SCAN": -18}, "[0 1 1]": {"HSE06": -31, "DD-r²SCAN": -31, "r²SCAN": -30}}}}, {"charge": 0, "net_spin_μB": 0, "structure_in_HSE06": {"point_group_within_0.1_Å": "1", "in_words": "One Zr has 1 N at 2.07 Å and 5 O at 2.08 to 2.23 Å, and lies on a site of In, which in the perfect crystal has 6 neighbours at a mean 2.19 Å. One N has 1 Zr at 2.07 Å and 3 In at 2.13 to 2.20 Å, and lies on a site of O, which in the perfect crystal has 4 neighbours at a mean 2.18 Å.", "nearest_atoms_Å": ["N -0.36 0.73 -0.64", "Zr 0.36 -0.73 0.64", "O 1.89 -1.84 -0.26", "O 1.90 0.31 1.59", "In 0.70 1.75 -2.18", "O -0.37 -2.28 1.95", "In -1.78 1.78 0.61", "In -1.80 -0.40 -1.87", "O -0.80 0.40 2.13", "O -0.83 -2.01 -0.74"]}, "Bader_charges_and_volumes_in_HSE06": "Zr +2.64 e and 10.6 Å³; N -1.63 e and 15.1 Å³", "elastic_dipole_eV": {"HSE06": [1.5, 1.2, 0.5, -0.1, 0.0, 0.5], "DD-r²SCAN": [2.1, 1.8, 1.2, -0.2, -0.2, 0.6], "r²SCAN": [1.7, 1.3, 0.6, 0.0, -0.1, 0.6]}, "relaxation_volume_Å3": {"HSE06": 1.0, "DD-r²SCAN": 1.5, "r²SCAN": 1.1}, "slopes_of_the_formation_energy": {"meV_per_%_of_biaxial_strain": {"(0 0 1)": {"HSE06": -22, "DD-r²SCAN": -28, "r²SCAN": -24}, "(0 1 0)": {"HSE06": -8, "DD-r²SCAN": -14, "r²SCAN": -10}, "(1 0 0)": {"HSE06": -2, "DD-r²SCAN": -9, "r²SCAN": -3}}, "meV_per_%_of_strain_under_uniaxial_stress": {"[1 1 0]": {"HSE06": -15, "DD-r²SCAN": -18, "r²SCAN": -16}, "[1 -1 0]": {"HSE06": 0, "DD-r²SCAN": -1, "r²SCAN": 0}, "[1 0 -1], [0 1 -1]": {"HSE06": -3, "DD-r²SCAN": -6, "r²SCAN": -3}, "[1 0 1]": {"HSE06": -2, "DD-r²SCAN": -2, "r²SCAN": -2}, "[0 1 1]": {"HSE06": 1, "DD-r²SCAN": -1, "r²SCAN": -1}}}}], "levels": [{"transition": "(+2/0)", "notes": ["These charges' lowest forms are different centres, on unlike sites, along unlike axes or with their parts exchanged. So this level and its shifts hold only if the defect can move from one to the other."], "above_the_valence_band_eV": {"HSE06": 1.46, "DD-r²SCAN": 1.83, "r²SCAN": 0.66}, "growth_of_its_distance_from_the_valence_band_meV_per_GPa": {"HSE06": -10, "DD-r²SCAN": -9, "r²SCAN": -11}, "growth_of_its_distance_from_the_conduction_band_meV_per_GPa": {"HSE06": 47, "DD-r²SCAN": 45, "r²SCAN": 45}}], "agreement_of_the_methods": "Each of the defect's volumes and slopes has 3 methods. Of the 18 that aren't close to zero, they agree on every sign, and their range is a median 15% of the largest size. They agree on the order of the charges' volumes.", "series_in_HSE06": {"hydrostatic_pressure": {"volume_change_%": [-1.5, 0.0, 1.5], "pressure_GPa": [2.66, 0.0, -2.47], "band_gap_eV": [2.734, 2.637, 2.543], "charge_+2": {"change_in_formation_energy_meV": [69, 0, -68], "the_same_at_the_conduction_band_meV": [262, 0, -257], "mean_distance_from_Zr_to_its_1_nearest_N_Å": [2.062, 2.069, 2.076], "mean_distance_from_N_to_its_1_nearest_O_Å": [1.511, 1.512, 1.513]}, "charge_0": {"change_in_formation_energy_meV": [17, 0, -15], "mean_distance_from_Zr_to_its_1_nearest_N_Å": [2.057, 2.067, 2.078], "mean_distance_from_N_to_its_1_nearest_Zr_Å": [2.057, 2.067, 2.078]}, "(+2/0)_between_different_centres_above_the_valence_band_eV": [1.437, 1.463, 1.49]}, "biaxial_strain_on_(0 0 1)_unless_another_is_named": {"strain_%": [-2.0, -1.0, 0.0, 1.0, 2.0], "stress_GPa": [-5.54, -2.7, 0.0, 2.56, 4.99], "volume_change_per_unit_strain": 1.02, "band_gap_eV": [2.72, 2.685, 2.637, 2.558, 2.467], "rise_of_the_valence_top_beyond_its_mean_slope_meV": [38, 15, 0, 13, 33], "charge_+2": {"plane": ["(0 0 1)", "(0 0 1)", null, "(0 1 0)", "(0 1 0)"], "change_in_formation_energy_meV": [-12, -7, 0, -84, -160], "the_same_at_the_conduction_band_meV": [153, 88, 0, -243, -501], "mean_distance_from_Zr_to_its_1_nearest_N_Å": [2.074, 2.071, 2.069, 2.078, 2.087], "mean_distance_from_N_to_its_1_nearest_O_Å": [1.512, 1.512, 1.512, 1.513, 1.512]}, "charge_0": {"plane": ["(1 0 0)", "(1 0 0)", null, "(0 0 1)", "(0 0 1)"], "change_in_formation_energy_meV": [6, 2, 0, -22, -44], "mean_distance_from_Zr_to_its_1_nearest_N_Å": [2.056, 2.062, 2.067, 2.074, 2.083], "mean_distance_from_N_to_its_1_nearest_Zr_Å": [2.056, 2.062, 2.067, 2.074, 2.083]}, "(+2/0)_between_different_centres_above_the_valence_band_eV": [1.472, 1.468, 1.463, 1.494, 1.521]}, "uniaxial_stress_along_[1 1 0]_unless_another_is_named": {"strain_%": [-1.0, 0.0, 1.0], "stress_GPa": [-1.81, 0.0, 1.74], "volume_change_per_unit_strain": 0.35, "band_gap_eV": [2.654, 2.637, 2.612], "rise_of_the_valence_top_beyond_its_mean_slope_meV": [5, 0, 3], "charge_+2": {"direction": ["[1 1 0]", null, "[1 0 1]"], "change_in_formation_energy_meV": [-27, 0, -43], "the_same_at_the_conduction_band_meV": [6, 0, -94], "mean_distance_from_Zr_to_its_1_nearest_N_Å": [2.071, 2.069, 2.067], "mean_distance_from_N_to_its_1_nearest_O_Å": [1.512, 1.512, 1.511]}, "charge_0": {"direction": ["[0 1 1]", null, "[1 1 0]"], "change_in_formation_energy_meV": [-1, 0, -14], "mean_distance_from_Zr_to_its_1_nearest_N_Å": [2.071, 2.067, 2.066], "mean_distance_from_N_to_its_1_nearest_Zr_Å": [2.071, 2.067, 2.066]}, "(+2/0)_between_different_centres_above_the_valence_band_eV": [1.476, 1.463, 1.477]}}, "run_times": ["HSE06 relaxation and search for lower states of the perfect supercell, in the DFT code (160 atoms): 33 s on one H200.", "HSE06 relaxation and search for lower states, in the DFT code, 2 runs (160 atoms): 34 to 36 s each on one H100.", "HSE06 relaxations and searches for lower states under strain of the perfect supercell, in the DFT code (160 atoms): 53 s on one H100.", "HSE06 relaxations and searches for lower states under strain of the perfect supercell, in the DFT code, 6 runs (160 atoms): 56 to 116 s each on one H200.", "HSE06 relaxations and searches for lower states under strain, in the DFT code, 2 runs (160 atoms): 225 to 235 s each on one H100.", "DD-r²SCAN relaxation and search for lower states of the perfect supercell, in the DFT code (160 atoms): 50 s on one H100.", "DD-r²SCAN relaxation and search for lower states, in the DFT code, 2 runs (160 atoms): 48 to 53 s each on one H100.", "r²SCAN relaxation and search for lower states of the perfect supercell, in the DFT code (160 atoms): 91 s on 16 vCPUs (AMD EPYC).", "r²SCAN relaxation and search for lower states, in the DFT code, 2 runs (160 atoms): 174 to 193 s each on 16 vCPUs (Intel Xeon 6975P-C)."]}